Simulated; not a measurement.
{"formula": "YSiBO5", "space_group": "P3_1", "property": "Raman spectrum", "method": {"name": "harmonic modes at Γ, from force constants, Born charges and Raman tensors by perturbation theory in r²SCAN, with Placzek's formula for a powder's areas at 532 nm and 300 K, off resonance", "program": "The DFT code, with our own scripts for the modes, their symmetries and their areas", "known_error": "In our tests on 40 insulators, half of 110 measured Raman lines were met within 1.4%, and nine in ten within 7%; the line of largest area was the one that is measured strongest in 8 of 10 crystals (whose spectra we took from memory), and no efficiency was set against a measured one."}, "notes": ["Strongest means of largest area. Widths aren't calculated, and a narrow line may stand taller.", "Only a few kinds of bond are examined in naming a mode's motion, so it may also stretch others.", "Stability away from Γ wasn't calculated.", "The remaining notes are on the crystal's structure and ground state.", "The gap in r²SCAN is typically 20 to 30% too narrow, by our tests."], "caution": "The crystal's structure or ground state is in some doubt; see the notes after the results.", "structure": {"cell": {"a": 6.661, "c": 6.535}, "sites": [["Y", "3a", 0.0011, 0.4217, 0], ["Si", "3a", 0.001, 0.4265, 0.4972], ["B", "3a", 0.1183, 0.1005, 0.3655], ["O", "3a", 0.0749, 0.0149, 0.5719], ["O", "3a", 0.1424, 0.3376, 0.3482], ["O", "3a", 0.1501, 0.613, 0.67], ["O", "3a", 0.359, 0.1615, 0.3066], ["O", "3a", 0.5189, 0.3803, 0.6622]], "relaxed_in": "r²SCAN", "starting_structure": "a guess, made by putting other elements into another crystal's structure, and relaxing or resizing it with learned potentials"}, "values": {"lines_allowed_by_symmetry": 46, "strongest_line_cm-1": 920, "strongest_line_percent_of_area": 16, "strongest_line_efficiency_1e-9_per_cm_per_sr": 17, "total_efficiency_1e-9_per_cm_per_sr": 110, "lines": [{"frequency_cm-1": 87, "symmetry": "A", "area_percent_of_strongest": 5, "kinetic_energy_and_motion": "O 56%, Y 34%"}, {"frequency_cm-1": 108, "symmetry": "E", "area_percent_of_strongest": 40, "kinetic_energy_and_motion": "Y 60%, O 35%"}, {"frequency_cm-1": 125, "symmetry": "E", "area_percent_of_strongest": 50, "kinetic_energy_and_motion": "Y 59%, O 36%"}, {"frequency_cm-1": 145, "symmetry": "A", "area_percent_of_strongest": 3, "kinetic_energy_and_motion": "Y 90%"}, {"frequency_cm-1": 162, "symmetry": "A", "area_percent_of_strongest": 4, "kinetic_energy_and_motion": "O 58%, Si 22%, Y 18%"}, {"frequency_cm-1": 176, "symmetry": "A", "area_percent_of_strongest": 1, "kinetic_energy_and_motion": "Y 46%, O 44%"}, {"frequency_cm-1": 179, "symmetry": "E", "area_percent_of_strongest": 4, "kinetic_energy_and_motion": "Y 56%, O 37%"}, {"frequency_cm-1": 197, "symmetry": "A", "area_percent_of_strongest": 5, "kinetic_energy_and_motion": "O 90%"}, {"frequency_cm-1": 211, "symmetry": "E", "area_percent_of_strongest": 2, "kinetic_energy_and_motion": "O 51%, Y 37%"}, {"frequency_cm-1": 226, "symmetry": "E", "area_percent_of_strongest": 2, "kinetic_energy_and_motion": "O 62%, Y 32%"}, {"frequency_cm-1": 231, "symmetry": "A", "area_percent_of_strongest": 1, "kinetic_energy_and_motion": "Y 52%, O 39%"}, {"frequency_cm-1": 266, "symmetry": "E", "area_percent_of_strongest": 24, "kinetic_energy_and_motion": "O 79%"}, {"frequency_cm-1": 287, "symmetry": "A", "area_percent_of_strongest": 2, "kinetic_energy_and_motion": "O 91%"}, {"frequency_cm-1": 307, "symmetry": "A", "area_percent_of_strongest": 22, "kinetic_energy_and_motion": "O 97%"}, {"frequency_cm-1": 308, "symmetry": "E", "area_percent_of_strongest": 12, "kinetic_energy_and_motion": "O 85%"}, {"frequency_cm-1": 328, "symmetry": "E", "area_percent_of_strongest": 40, "kinetic_energy_and_motion": "O 77%, Si 19%"}, {"frequency_cm-1": 348, "symmetry": "A", "area_percent_of_strongest": "<1", "kinetic_energy_and_motion": "O 86%"}, {"frequency_cm-1": 371, "symmetry": "E", "area_percent_of_strongest": 13, "kinetic_energy_and_motion": "O 88%"}, {"frequency_cm-1": 389, "symmetry": "A", "area_percent_of_strongest": 22, "kinetic_energy_and_motion": "O 87%"}, {"frequency_cm-1": 411, "symmetry": "A", "area_percent_of_strongest": 47, "kinetic_energy_and_motion": "O 80%, Si 15%"}, {"frequency_cm-1": 414, "symmetry": "E", "area_percent_of_strongest": 15, "kinetic_energy_and_motion": "O 77%, Si 19%"}, {"frequency_cm-1": 447, "symmetry": "E", "area_percent_of_strongest": 12, "kinetic_energy_and_motion": "O 69%, Si 23%"}, {"frequency_cm-1": 469, "symmetry": "A", "area_percent_of_strongest": 38, "kinetic_energy_and_motion": "O 55%, Si 45%"}, {"frequency_cm-1": 490, "symmetry": "E", "area_percent_of_strongest": 12, "kinetic_energy_and_motion": "O 83%"}, {"frequency_cm-1": 495, "symmetry": "A", "area_percent_of_strongest": 6, "kinetic_energy_and_motion": "O 70%, Si 23%"}, {"frequency_cm-1": 535, "symmetry": "A", "area_percent_of_strongest": 2, "kinetic_energy_and_motion": "O 72%, B 21%"}, {"frequency_cm-1": 545, "symmetry": "E", "area_percent_of_strongest": 4, "kinetic_energy_and_motion": "O 86%"}, {"frequency_cm-1": 573, "symmetry": "E", "area_percent_of_strongest": 10, "kinetic_energy_and_motion": "O 63%, Si 25%"}, {"frequency_cm-1": 618, "symmetry": "A", "area_percent_of_strongest": 5, "kinetic_energy_and_motion": "O 74%, B 15%"}, {"frequency_cm-1": 655, "symmetry": "E", "area_percent_of_strongest": 4, "kinetic_energy_and_motion": "O 91%"}, {"frequency_cm-1": 689, "symmetry": "A", "area_percent_of_strongest": 10, "kinetic_energy_and_motion": "O 89%"}, {"frequency_cm-1": 745, "symmetry": "E", "area_percent_of_strongest": 6, "kinetic_energy_and_motion": "O 57%, B 39%"}, {"frequency_cm-1": 832, "symmetry": "E", "area_percent_of_strongest": 1, "kinetic_energy_and_motion": "O 56%, B 29%, Si 15%"}, {"frequency_cm-1": 853, "symmetry": "A", "area_percent_of_strongest": 1, "kinetic_energy_and_motion": "O 68%, Si 30%"}, {"frequency_cm-1": 864, "symmetry": "A", "area_percent_of_strongest": 2, "kinetic_energy_and_motion": "B 75%, O 17%; stretches B–O"}, {"frequency_cm-1": 882, "symmetry": "E", "area_percent_of_strongest": 1, "kinetic_energy_and_motion": "O 64%, Si 19%, B 17%"}, {"frequency_cm-1": 920, "symmetry": "A", "area_percent_of_strongest": 100, "kinetic_energy_and_motion": "O 77%, B 19%"}, {"frequency_cm-1": 939, "symmetry": "E", "area_percent_of_strongest": 11, "kinetic_energy_and_motion": "O 66%, B 18%, Si 15%; stretches B–O"}, {"frequency_cm-1": 967, "symmetry": "A", "area_percent_of_strongest": 7, "kinetic_energy_and_motion": "O 49%, B 29%, Si 22%"}, {"frequency_cm-1": 992, "symmetry": "E", "area_percent_of_strongest": 1, "kinetic_energy_and_motion": "O 66%, B 27%"}, {"frequency_cm-1": 1009, "symmetry": "A", "area_percent_of_strongest": 2, "kinetic_energy_and_motion": "O 56%, B 39%; stretches B–O"}, {"frequency_cm-1": 1040, "symmetry": "A", "area_percent_of_strongest": 6, "kinetic_energy_and_motion": "O 56%, Si 44%"}, {"frequency_cm-1": 1044, "symmetry": "E", "area_percent_of_strongest": 45, "kinetic_energy_and_motion": "O 54%, Si 36%"}, {"frequency_cm-1": 1048, "symmetry": "A", "area_percent_of_strongest": 14, "kinetic_energy_and_motion": "B 54%, O 44%; stretches B–O"}, {"frequency_cm-1": 1059, "symmetry": "E", "area_percent_of_strongest": 23, "kinetic_energy_and_motion": "B 50%, O 38%; stretches B–O"}, {"frequency_cm-1": 1165, "symmetry": "E", "area_percent_of_strongest": 3, "kinetic_energy_and_motion": "B 53%, O 42%; stretches B–O"}], "optical_modes_by_where_symmetry_allows_them": {"Raman and infrared": "23A + 23E"}, "mean_electronic_permittivity": 3.2}, "ground_state": {"method": "r²SCAN", "program": "dft", "energy_above_hull_meV_per_atom": 18, "magnetic_order": "none"}, "notes_on_the_results": {"notes": ["In the vibration at 920 cm⁻¹, with the largest move of an atom taken as 0.1 Å, the first-order changes of length include −0.05 to +0.10 Å for B–O (1.44 to 1.51 Å long, and changing most at 1.44), −0.12 to −0.02 Å for Si–O (1.60 to 1.66 Å long, and changing most at 1.60) and −0.02 to +0.08 Å for Y–O (2.28 to 2.71 Å long, and changing most at 2.29).", "For the three strongest lines, the sites with at least 15% of the kinetic energy are: O3 (32%), O5 (23%) and B (19%) in the A line at 920 cm⁻¹; Y (59%) in the E line at 125 cm⁻¹; O3 (34%), O2 (19%), O4 (16%) and Si (15%) in the A line at 411 cm⁻¹. An element's sites are numbered in the structure's order.", "Polar modes are given at their transverse frequencies, with only the Raman area that is scattered within about 15 cm⁻¹ of those. Their longitudinal and oblique waves scatter at other frequencies, up to 1170 cm⁻¹, and are left out of the lines, the total and the shares.", "The remaining notes are on the crystal's structure and ground state.", "Learned potentials relaxed some other structures of this formula and put them higher, and DFT didn't calculate them, so one may still be lower."]}, "run_times": {"this_property": ["r²SCAN DFPT Γ-point phonons, permittivity and Born charges with their ground state (24 atoms, 4×4×4 k-mesh, further k-points of its own for the field's response): 42 s on 16 vCPUs (AMD EPYC).", "r²SCAN DFPT Raman tensors and χ⁽²⁾ with their ground state (24 atoms, 3×3×3 k-mesh, further k-points of its own for the field's response): 21 s on 16 vCPUs (AMD EPYC).", "Together these used 17 vCPU-minutes."]}}